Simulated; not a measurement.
{"formula": "Li2FePd3O8", "space_group": "R-3m", "property": "band gap", "method": {"name": "HSE06, without phonons or spin–orbit coupling", "program": "The DFT code, with its own PAW data", "known_error": "In our tests on 44 magnetic insulators of 3d metals, HSE06 missed the measured gap, mostly an edge of absorption, by 0.7 eV on average, and was usually too wide."}, "notes": ["The remaining notes are on the crystal's structure and ground state.", "Without a U, r²SCAN can turn an insulating oxide or halide with moments into a metal.", "r²SCAN can give a metal moments that are too large, or that the real one lacks, and can choose the wrong order."], "caution": "Some of these results are doubtful; see the notes after them.", "values": {"band_gap_eV": 0.13, "gap_type": null, "least_direct_gap_eV": null}, "structure": {"cell": {"a": 6.096, "c": 14.449}, "sites": [["Li", "6c", 0, 0, 0.3829], ["Fe", "3a", 0, 0, 0], ["Pd", "9d", 0.5, 0, 0.5], ["O", "6c", 0, 0, 0.2406], ["O", "18h", 0.1496, 0.8504, 0.0885]], "relaxed_in": "r²SCAN", "starting_structure": "a guess, made by putting other elements into another crystal's structure, and relaxing or resizing it with learned potentials"}, "ground_state": {"method": "r²SCAN", "program": "dft", "energy_above_hull_meV_per_atom": 33, "band_gap_eV": 0.0, "magnetic_order": "ferromagnetic", "kind_of_order_is_decided_in_this_method": false}, "notes_on_the_results": {"notes": ["By itself the majority spin has a gap of 2.40 eV, and the minority spin one of 0.13.", "The band edges were sought over the whole zone, but the least direct gap wasn't.", "HSE06's state is the lowest that the DFT code found in a search among other orbitals, spin states and valences, in the ground state's cell and magnetic order.", "It lies 1.1 meV per atom below the state that HSE06 reaches without a search, which has no gap.", "So the result hangs on a very small difference in energy.", "Atoms of Pd whose moments are alike in size in r²SCAN, at about 0.18 μB, have from 0.07 to 0.52 μB in it.", "Its electrons have less symmetry than the structure, which wasn't relaxed in that state.", "A distortion would probably widen the gap.", "The search can miss a lower state, and doesn't try orders of the charges or orbitals that need a larger cell.", "The gap is from a k-mesh of 98 points, and is 3% narrower on one of 300.", "HSE06 can hold up moments and open a false gap in a compound of a 4d or 5d metal that is really a metal, as many ruthenates and molybdates are.", "The remaining notes are on the crystal's structure and ground state.", "The magnetic order is undecided, since the lowest states are too close to rank with confidence.", "The Fe ions lie on a symmetry axis and, by a rough count from the net moment, may have their d level partly filled. Uniform strains that split it led to no clearly lower state, but no run started from a Jahn–Teller distortion that alternates from ion to ion. So r²SCAN could have missed a gap that needs such a distortion, or an order of the orbitals or charges.", "The ground state's Fermi level lies about 0.4 eV above a gap of about 0.4 eV, with 1 electron between them for every 14 atoms."]}, "run_times": {"this_property": ["HSE06 single point (14 atoms, 98 k-points, spin-polarised): 24 s on 16 vCPUs (Intel Xeon).", "HSE06 search for a lower state of the electrons (14 atoms, 98 k-points, spin-polarised): 11 min on 16 vCPUs (Intel Xeon).", "HSE06 single point with a search for the band edges (14 atoms, 98 k-points, spin-polarised): 36 s on 16 vCPUs (Intel Xeon).", "HSE06 single point with a search for the band edges, on a denser k-mesh (14 atoms, 300 k-points, spin-polarised): 1.9 min on 16 vCPUs (Intel Xeon).", "Together these used 3.8 vCPU-hours."]}}